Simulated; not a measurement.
{"formula": "EuLu2Te4", "space_group": "P2/m", "property": "magnetic ground state among collinear orders", "method": {"name": "r²SCAN+rVV10", "program": "dft", "known_error": "On compounds whose moments are Eu's in our tests, it told rightly whether a magnet has a net moment or is an antiferromagnet in 40 of 65, gave a net moment to 25 of the 51 antiferromagnets, and gave moments to all 6 that have no magnetic order. Its competing phases and elements may have used any of our builds. Put on one zero, their energies agreed within 0.13 meV per atom in nine of ten, but about one magnetic run in fifty ended in another state."}, "notes": ["The moments are spins alone, and a site's is that within a sphere whose radius is about 0.4 of its atom's shortest bond.", "The values with spin–orbit coupling rest on a further run, with no atom moved and the spins started along c. All the others leave it out.", "The polarisation is averaged over about 0.1 eV.", "r²SCAN can make the volume of a compound of divalent Eu 5% too small."], "caution": "Some of these results are doubtful; see the notes after them.", "structure": {"cell": {"a": 7.397, "b": 4.335, "c": 7.8, "beta": 107.88}, "sites": [["Eu", "1a", 0, 0, 0], ["Lu", "1f", 0, 0.5, 0.5], ["Lu", "1g", 0.5, 0, 0.5], ["Te", "2m", 0.2462, 0, 0.7296], ["Te", "2n", 0.2645, 0.5, 0.2654]], "relaxed_in": "r²SCAN+rVV10", "starting_structure": "a guess, made by putting other elements into another crystal's structure, and relaxing or resizing it with learned potentials"}, "values": {"magnetic_order": "ferromagnetic", "kind_of_order_is_decided_in_this_method": false, "net_moment_μB_per_formula_unit": 7.0, "magnetisation_T": 0.34, "site_moments_μB": {"Eu": 6.87}, "spin_polarisation_at_fermi_level_percent": 94, "with_spin_orbit": {"sizes_of_spin_moments_μB": {"Eu": 6.83}, "net_spin_moment_μB_per_formula_unit": 6.96}, "without_it_on_the_same_k_points": {"sizes_of_spin_moments_μB": {"Eu": 6.87}, "net_spin_moment_μB_per_formula_unit": 7.0}, "list_of_orders": [{"order": "parallel spins", "energy_meV_per_magnetic_atom": 0}, {"order": "spins opposed in none of the Eu–Eu pairs at 4.34 Å, all at 7.40 Å and all at 7.80 Å", "energy_meV_per_magnetic_atom": 1.5}, {"order": "spins opposed in none of the Eu–Eu pairs at 4.34 Å, all at 7.40 Å and none at 7.80 Å", "energy_meV_per_magnetic_atom": 3.2}, {"order": "spins opposed in none of the Eu–Eu pairs at 4.34 Å, none at 7.40 Å and all at 7.80 Å", "energy_meV_per_magnetic_atom": 4.2}, {"order": "spins opposed in all of the Eu–Eu pairs at 4.34 Å, none at 7.40 Å and all at 7.80 Å", "energy_meV_per_magnetic_atom": 8.6}]}, "ground_state": {"method": "r²SCAN+rVV10", "program": "dft", "energy_above_hull_meV_per_atom": 18}, "notes_on_the_results": {"notes": ["By their coarse meshes of k-points, the list's energies can be several meV off.", "The crystal lies 18 meV per atom above another structure of this formula, one built by analogy with a form of BaLu₂Te₄, in space group Pnma.", "The magnetic order is undecided, since the lowest states are too close to rank with confidence. One of them has opposed spins and no net moment, and the values are for another.", "This is the lowest state found from nine collinear starts. The list's distances and energies, per Eu, are from rougher runs with fewer k-points, on the structure relaxed from parallel spins. With the full k-points, and relaxed only where that promised a gain, the best other state lies 1.2 meV per Eu higher. The list leaves out further states, from +8.7 up.", "The minority spin has a gap of 0.92 eV, with the Fermi level within 0.05 eV of its upper edge. r²SCAN puts europium's filled 4f states too high, which often closes a gap, and then makes its magnetic order and spin polarisation unreliable. In that functional the crystal's electrons nearly fill whole bands, so the real one may well be a semiconductor.", "Spin–orbit coupling takes the ground state's density of states at the Fermi level from 0.12 to 0.52 per eV per atom. So large a change may come from a sharp peak, and is then unreliable.", "r²SCAN+rVV10 can choose the wrong magnetic order in a metal."]}}